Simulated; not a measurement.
{"formula": "Bi2Mo3O10(TeO3)2", "space_group": "C2/c", "property": "elastic stiffness", "method": {"name": "r²SCAN, from the stresses under strains of about 1% with the atoms relaxed, at 0 K", "program": "dft", "known_error": "In our tests of r²SCAN on semiconductors and insulators without moments, the bulk modulus was typically 6% from the measured one (167 crystals), and the shear modulus 4%, mostly too high (57)."}, "notes": ["The constants are the independent ones, in Voigt's notation, with x along a and y in the plane of a and b.", "The first three moduli are a polycrystal's, as Hill's means of Reuss's and Voigt's bounds, and they give the sound speeds and the Debye temperature. The hydrostatic bulk modulus is a single crystal's, in the limit of zero pressure. The minimum conductivity is Cahill's estimate of what vibrations alone would carry in the same solid fully disordered, at high temperature, and isn't the crystal's.", "An elastically stable crystal can still have unstable vibrations.", "The values leave out spin–orbit coupling."], "structure": {"cell": {"a": 21.214, "b": 5.632, "c": 12.935, "beta": 123.95}, "sites": [["Bi", "8f", 0.2193, 0.1871, 0.3418], ["Mo", "4e", 0, 0.3568, 0.25], ["Mo", "8f", 0.1294, 0.1519, 0.9677], ["Te", "8f", 0.0941, 0.2994, 0.6572], ["O", "8f", 0.0437, 0.3322, 0.8777], ["O", "8f", 0.0453, 0.1646, 0.3754], ["O", "8f", 0.087, 0.4249, 0.2435], ["O", "8f", 0.1207, 0.1059, 0.7939], ["O", "8f", 0.1266, 0.065, 0.098], ["O", "8f", 0.1934, 0.3961, 0.7182], ["O", "8f", 0.1943, 0.1164, 0.49], ["O", "8f", 0.1977, 0.3723, 0.0299]], "relaxed_in": "r²SCAN", "starting_structure": "a guess, made by putting other elements into another crystal's structure, and relaxing or resizing it with learned potentials"}, "values": {"bulk_modulus_GPa": 51.3, "shear_modulus_GPa": 34.4, "young_modulus_GPa": 84.3, "poisson_ratio": 0.23, "elastically_stable": true, "elastic_constants_GPa": {"C11": 92.8, "C12": 27.5, "C13": 22.7, "C22": 111, "C23": 36.1, "C33": 94.9, "C44": 38.1, "C55": 33.4, "C66": 34.7, "C15": 3.6, "C25": 11.3, "C35": 7.3, "C46": 11.6}, "density_g_per_cm3": 6.31, "hydrostatic_bulk_modulus_GPa": 50.2, "bulk_modulus_bounds_GPa": [50.2, 52.4], "shear_modulus_bounds_GPa": [33.4, 35.4], "universal_anisotropy_index": 0.35, "bulk_over_shear_modulus": 1.49, "young_moduli_along_x_y_z_GPa": [83.7, 91.3, 80.6], "linear_compressibilities_along_x_y_z_per_TPa": [7.66, 5.24, 7.03], "longitudinal_sound_speed_km_per_s": 3.92, "transverse_sound_speed_km_per_s": 2.34, "mean_sound_speed_km_per_s": 2.59, "debye_temperature_K": 320, "minimum_lattice_thermal_conductivity_W_per_m_K": 0.83}, "ground_state": {"method": "r²SCAN", "program": "dft", "energy_above_hull_meV_per_atom": 0, "magnetic_order": "none"}, "notes_on_the_results": {"notes": ["The remaining notes are on the crystal's structure and ground state.", "Without spin–orbit coupling, a wide gap in r²SCAN of an oxide of Bi is typically within about 10% of the measured edge of absorption."]}, "run_times": {"this_property": ["r²SCAN relaxation in a fixed cell for the elastic constants, 9 runs (46 atoms, 36 k-points): from 37 s (4 steps) to 4.1 min (11 steps) on 16 vCPUs (Intel Xeon), summing to 19 min."]}}